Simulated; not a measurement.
{"property": "ideal shear strength", "host": "NiAl", "host_structure": "B2", "load": "shear on (1 1 0) along [0 0 1]", "hydrostatic_pressure_GPa": 4, "series": ["The ideal strength of B2 NiAl in shear on (1 1 0) along [0 0 1], by pressure"], "definition": "The crystal's (1 1 0) planes, whose normal is z, are sheared evenly towards [0 0 1], which is x, with its atoms and the other five stresses relaxed. The pressure, which is negative in tension, is applied first and kept. Strains are from that state, and stresses are beyond it. The ideal strength is the first peak of the true stress against the engineering strain, along a path that keeps the cell's periodicity and the symmetry that the load leaves. It is an upper bound for a crystal with no defects, and real ones usually fail far below it.", "method": "r²SCAN, PBEsol and RPBE each relaxed the crystal and followed its own path, in VASP 6.6.1 (a patched build), in a cell of 2 atoms with 6,750 k-points and Methfessel–Paxton smearing of 0.2 eV. All values are from plane waves to 600 eV and the PAW datasets Ni_sv_GW and Al. Stresses were corrected for the basis's Pulay stress. An optimiser of ours relaxed whatever the load's symmetry leaves free, until what was left should change the stress by about 1% or 0.02 GPa, though a point, even the peak, can be some 6% high where the crystal is about to give way. The highest point was then nudged, within that symmetry, and relaxed again more tightly. A fall of under 2% or 0.12 GPa isn't counted as a peak. The peak is the highest calculated point, so its strain can be off by half a step, and its stress can be about 2% low. The runs had no spin, and at the highest stress a start from parallel moments found no lower state. r²SCAN's path was tested near its highest stress, and further back if it was unstable there. The test took the phonons by finite displacements (Phonopy), at the 16 wavevectors of a supercell of 32 atoms with 192 k-points, and long waves in every direction from the elastic constants under that stress. It misses instabilities at other wavevectors, and any that has healed by that strain. Wavevectors are in the conventional cell's reciprocal vectors. There is no spin–orbit coupling, zero-point motion or temperature.", "known_errors": "Values of this sort haven't been checked against measurements. In a sample of cases, a finer k-mesh with less smearing moved most peaks by under 1%, but several metals' by up to 7%. Where a curve pauses, the mesh can also decide whether that pause counts as the first peak, and so change the value severalfold. Single points in a second code, our DFT code, on the same structures gave most peak stresses within 2%, and all over 1 GPa within 6%. A metal's first slope is less certain than its peak. ", "peak_stress_GPa": {"r2SCAN": 20.2, "PBEsol": 18.5, "RPBE": 16.3}, "agreement": "The methods span 3.9 GPa, or 21% of their mean size.", "strain_at_the_peak_percent": {"r2SCAN": 24.5, "PBEsol": 24.5, "RPBE": 24.5}, "how_the_path_ends": {"r2SCAN, PBEsol and RPBE": "The stress passes through a smooth peak."}, "earlier_instability": "In r²SCAN the path becomes unstable at about 19.1% strain and 19.3 GPa, which is 95% of its highest stress, by a soft phonon at q = (0.5, 0.5, 0). Beyond that the crystal would leave this path. It may fail there, or turn into a less symmetric form that carries more, which wasn't followed.", "unstrained_crystal": {"space_group": "Pm-3m (221)", "conventional_cell_to_which_the_indices_refer": {"r2SCAN": {"a_ang": 2.84}, "PBEsol": {"a_ang": 2.843}, "RPBE": {"a_ang": 2.891}}, "structure_r2SCAN": {"cell_ang": [[0.0, 2.008, 2.008], [0.0, -2.008, 2.008], [2.84, 0.0, 0.0]], "atoms_ang": ["Ni 0.000 0.000 0.000", "Al 1.420 0.000 2.008"]}}, "path_r2SCAN": {"columns": ["strain_percent", "stress_GPa", "enthalpy_meV_per_atom", "volume_change_percent", "strain_along_z_percent", "the_Ni–Al_bond_that_stretches_most_ang"], "rows": ["0.0 | 0.0 | 0.0 | 0.0 | 0.0 | 2.46", "1.4 | 1.98 | 1.0 | 0.0 | 0.0 | 2.476", "3.5 | 4.94 | 6.2 | 0.1 | 0.2 | 2.503", "7.0 | 9.63 | 24.6 | 0.4 | 0.9 | 2.552", "10.5 | 13.6 | 54.2 | 0.8 | 1.9 | 2.605", "14.0 | 16.8 | 92.9 | 1.4 | 3.2 | 2.662", "17.5 | 18.8 | 138.7 | 2.1 | 4.7 | 2.722", "21.0 | 19.8 | 187.9 | 2.9 | 6.2 | 2.784", "24.5 | 20.2 | 238.7 | 3.8 | 7.8 | 2.847", "28.0 | 20.0 | 289.8 | 4.7 | 9.4 | 2.91", "31.5 | 19.2 | 339.5 | 5.7 | 10.9 | 2.973"]}, "tests_of_stability_r2SCAN": {"columns": ["strain_percent", "lowest_phonon", "stiffness_of_the_softest_long_wave_GPa"], "rows": ["14.0 | 2.46 THz at q = (0.25, -0.25, 0.25) | 18.6", "17.5 | 1.45 THz at q = (0.5, 0.5, 0) | 5.1", "21.0 | 1.54i THz at q = (0.5, 0.5, 0) | -5.5"]}, "path_PBEsol_strain_percent_and_stress_GPa": "0.0 0.0; 1.4 1.87; 3.5 4.65; 7.0 9.04; 10.5 12.8; 14.0 15.6; 17.5 17.5; 21.0 18.2; 24.5 18.5; 28.0 18.2; 31.5 17.4", "path_RPBE_strain_percent_and_stress_GPa": "0.0 0.0; 1.4 1.66; 3.5 4.13; 7.0 8.02; 10.5 11.3; 14.0 13.8; 17.5 15.4; 21.0 16.1; 24.5 16.3; 28.0 15.9", "at_the_highest_stress_r2SCAN": {"space_group": "C2/m (12)", "stresses_xx_yy_zz_yz_xz_xy_GPa_tension_positive": [0.01, 0.01, 0.0, 0.0, 20.2, 0.0], "bonds_in_the_cell_with_their_lengths_unstrained_and_here_ang": ["2 Ni–Al: 2.46 to 2.85", "2 Ni–Ni: 2.84 to 3.00", "2 Al–Al: 2.84 to 3.00", "4 Ni–Al: 2.46 to 2.44", "1 Ni–Ni: 2.84 to 2.71", "1 Al–Al: 2.84 to 2.71", "2 Ni–Al: 2.46 to 2.33"], "structure": {"cell_ang": [[0.492, 2.025, 2.165], [0.492, -2.025, 2.165], [2.714, 0.0, 0.0]], "atoms_ang": ["Ni 0.000 0.000 0.000", "Al 1.849 0.000 2.165"]}}, "run_times": ["r²SCAN relaxation of the crystal, in VASP, 2 runs (2 atoms): 92 to 230 s each on 16 vCPUs (AMD EPYC).", "r²SCAN relaxations along the path, in VASP, 2 runs (2 atoms): 966 to 1,294 s each on 16 vCPUs (AMD EPYC).", "r²SCAN single point at the peak, and a trial of moments, in VASP (2 atoms): 794 s on 16 vCPUs (AMD EPYC).", "r²SCAN phonons and stiffness of the unstrained crystal, in VASP (32 atoms): 2,996 s on 32 vCPUs (AMD EPYC).", "r²SCAN phonons and stiffness of the strained crystal, in VASP, 3 runs (32 atoms): 11,660 to 13,445 s each on 32 vCPUs (AMD EPYC).", "PBEsol relaxation of the crystal, in VASP (2 atoms): 25 s on 16 vCPUs (AMD EPYC).", "PBEsol relaxations along the path, in VASP (2 atoms): 851 s on 16 vCPUs (AMD EPYC).", "RPBE relaxation of the crystal, in VASP (2 atoms): 31 s on 16 vCPUs (AMD EPYC).", "RPBE relaxations along the path, in VASP (2 atoms): 1,061 s on 16 vCPUs (AMD EPYC)."]}